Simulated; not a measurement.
{"series": "Paramagnetic pairs with an interstitial Li in wurtzite GaN, at the charge +1", "what_changes": "its partner (a small v is a vacancy)", "about": "These values are gathered from the members' own records, and the series may have further members that aren't given here. A pair of members is compared in the methods that have both. The methods disagree on it if two put it in opposite orders, each by more than any stated margin, and it's otherwise too close to tell if one is within that margin. Signs are counted likewise. A percentage is null where the mean size is within the margin. Agreement between methods doesn't show that they're right.", "quantities": [{"quantity": "the principal hyperfine coupling of ⁶⁹Ga, for the shell and along the axis where it's largest in HSE06, in MHz", "methods_and_checks": ["These are calculated by DFT in VASP, in HSE06, a dielectric-dependent PBE0, r²SCAN and PBEsol, all at HSE06's static structure, with no spin–orbit coupling. Even in the hybrids, a small isotropic part can be off by tens of per cent or more for that reason, as each record's tests on radicals show. Each cell has one k-point. For the same spin density a coupling goes as 1/S. Against measured couplings, HSE06's median error in size was 7% for nuclei other than transition-metal guests' own, which passed our check, and 39% for those, which missed it: d³ and d⁵ ions were too small, and the d⁷ and d⁸ ions of Co, Ni and Cu too large."], "members": [{"member": "Ca_Ga, S = 1/2", "HSE06": -93.2, "DD-PBE0": -88.9, "r²SCAN": -89.6, "PBEsol": -62.4}, {"member": "Cd_Ga, S = 1/2", "HSE06": -103.0, "DD-PBE0": -89.4, "r²SCAN": -73.6, "PBEsol": -44.8}, {"member": "Fe_Ga, S = 5/2", "HSE06": 8.23, "DD-PBE0": 9.11, "r²SCAN": 9.51, "PBEsol": 12.8}, {"member": "Li_Ga, S = 1", "HSE06": -53.3, "DD-PBE0": -51.4, "r²SCAN": -53.0, "PBEsol": -36.2}, {"member": "Mn_Ga, S = 2", "HSE06": 24.8, "DD-PBE0": 26.2, "r²SCAN": 30.6, "PBEsol": 32.9}], "agreement": {"margin": 1.0, "all methods": {"on_each_member's_sign": {"agree": 5, "disagree": 0}, "on_each_pair's_order": {"agree": 9, "disagree": 1}}, "DD-PBE0 against HSE06": {"on_each_member's_sign": {"agree": 5, "disagree": 0}, "on_each_pair's_order": {"agree": 9, "disagree": 0, "too_close_to_tell": 1}, "mean_difference": 4.42, "mean_absolute_difference_as_percent_of_the_mean_size": 7.8, "mean_absolute_difference_in_changes_between_members_as_percent_of_their_mean_size": 7.9}, "r²SCAN against HSE06": {"on_each_member's_sign": {"agree": 5, "disagree": 0}, "on_each_pair's_order": {"agree": 9, "disagree": 1}, "mean_difference": 8.08, "mean_absolute_difference_as_percent_of_the_mean_size": 14.3, "mean_absolute_difference_in_changes_between_members_as_percent_of_their_mean_size": 17.6}, "PBEsol against HSE06": {"on_each_member's_sign": {"agree": 5, "disagree": 0}, "on_each_pair's_order": {"agree": 9, "disagree": 1}, "mean_difference": 23.8, "mean_absolute_difference_as_percent_of_the_mean_size": 42.0, "mean_absolute_difference_in_changes_between_members_as_percent_of_their_mean_size": 36.4}}}, {"quantity": "the principal hyperfine coupling of ¹⁴N, for the shell and along the axis where it's largest in HSE06, in MHz", "methods_and_checks": ["These are calculated by DFT in VASP, in HSE06, a dielectric-dependent PBE0, r²SCAN and PBEsol, all at HSE06's static structure, with no spin–orbit coupling. Even in the hybrids, a small isotropic part can be off by tens of per cent or more for that reason, as each record's tests on radicals show. Each cell has one k-point. For the same spin density a coupling goes as 1/S. Against measured couplings, HSE06's median error in size was 7% for nuclei other than transition-metal guests' own, which passed our check, and 39% for those, which missed it: d³ and d⁵ ions were too small, and the d⁷ and d⁸ ions of Co, Ni and Cu too large."], "members": [{"member": "Ca_Ga, S = 1/2", "HSE06": 106.0, "DD-PBE0": 99.3, "r²SCAN": 116.0, "PBEsol": 61.2}, {"member": "Cd_Ga, S = 1/2", "note": "In PBEsol this coupling differs between the one k-point and a mesh by 10% of the larger.", "HSE06": 65.0, "DD-PBE0": 53.2, "r²SCAN": 45.1, "PBEsol": 24.8}, {"member": "Fe_Ga, S = 5/2", "HSE06": 7.04, "DD-PBE0": 6.96, "r²SCAN": 8.44, "PBEsol": 6.39}, {"member": "Li_Ga, S = 1", "HSE06": 48.5, "DD-PBE0": 45.3, "r²SCAN": 52.3, "PBEsol": 26.7}, {"member": "Mn_Ga, S = 2", "HSE06": 6.49, "DD-PBE0": 6.64, "r²SCAN": 7.98, "PBEsol": 6.94}], "agreement": {"margin": 1.0, "all methods": {"on_each_member's_sign": {"agree": 5, "disagree": 0}, "on_each_pair's_order": {"agree": 8, "disagree": 1, "too_close_to_tell": 1}}, "DD-PBE0 against HSE06": {"on_each_member's_sign": {"agree": 5, "disagree": 0}, "on_each_pair's_order": {"agree": 9, "disagree": 0, "too_close_to_tell": 1}, "mean_difference": -4.33, "mean_absolute_difference_as_percent_of_the_mean_size": 9.4, "mean_absolute_difference_in_changes_between_members_as_percent_of_their_mean_size": 11.9}, "r²SCAN against HSE06": {"on_each_member's_sign": {"agree": 5, "disagree": 0}, "on_each_pair's_order": {"agree": 8, "disagree": 1, "too_close_to_tell": 1}, "mean_difference": -0.642, "mean_absolute_difference_as_percent_of_the_mean_size": 15.7, "mean_absolute_difference_in_changes_between_members_as_percent_of_their_mean_size": 24.2}, "PBEsol against HSE06": {"on_each_member's_sign": {"agree": 5, "disagree": 0}, "on_each_pair's_order": {"agree": 8, "disagree": 1, "too_close_to_tell": 1}, "mean_difference": -21.4, "mean_absolute_difference_as_percent_of_the_mean_size": 46.3, "mean_absolute_difference_in_changes_between_members_as_percent_of_their_mean_size": 50.6}}}]}